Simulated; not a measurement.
{"reaction": "Ir(hfac)(CO)2 + SiH2Cl2 → IrCl(CO)2 + SiH2ClOC(CF3)(CHC(CF3)(O))", "what": "Exchange of ligands in the gas: hfac on Ir changes places with Cl on the Si of SiH2Cl2.", "abbreviations": {"hfac": "hexafluoroacetylacetonate, C5HO2F6"}, "about": "One reaction of two uncharged molecules in the gas. The first is a precursor for atomic layer or chemical vapour deposition, a fragment of one or the product of its earlier exchanges, and the other a co-reactant, etchant, by-product or radical that it may meet. Such reactions run where doses overlap, and are only analogues of those on a surface. The reaction was listed by rule, so the same pair may react faster in another way, and its molecules may never have been made. Each is taken as a monomer, though some, such as BH3 and many of Al's, dimerise. Formulas show which atoms are joined, and no multiple bonds.", "method": {"program": "PySCF 2.15.1, in Gaussian basis sets with density fitting. Elements beyond Kr have scalar-relativistic core potentials, and lighter ones no relativity.", "search": "The learned potential OrbMol-v2 searched each molecule's shapes, conformers and spins. It sought the path from random guesses with the bonds half made, and by drawing the free molecules together, and followed each saddle down on both sides. Isomers of one complex are taken to interconvert freely.", "structures": "The lowest few forms of each molecule and the lowest path's saddles were relaxed in ωB97X-D3(BJ), in def2-TZVP with def2-SVP on C and H. So were that path's intermediates, and the reactants' complex and the deepest one where the potential binds them by over 34 kJ/mol, in one whole spin. That functional also gave the harmonic vibrations (by finite differences), the dipoles, the Mayer bond orders and the Hirshfeld charges, whose free atoms are spherical, spin-restricted Hartree–Fock ones.", "energies": "Single points on those structures in def2-TZVPD, with no counterpoise correction. ωB97M-V is the main method, and each molecule has the spin that is lowest in it. Open shells are unrestricted, and so is a singlet saddle, pair's complex or molecule with a partly filled d shell, where ωB97X-D3(BJ) finds that lower. Those states were tested for stability only in that functional, from which the others start. The d⁰ molecules of Cr, Ru and Os were tested too, unless a doubt says otherwise, but are taken as open shells only where all four functionals prefer that by 8 kJ/mol or more, since exact exchange favours it. Other singlet molecules are restricted and untested. r²SCAN has no exact exchange, and usually puts barriers too low. Spin–orbit coupling is left out, but for the levels of free O, OH and halogen atoms, which are from separate first-order PBE0 runs in our DFT code.", "thermal_terms": "Ideal gases at 1 bar, of rigid rotors with unscaled harmonic vibrations, each in one conformer. The entropy of modes under about 100 cm⁻¹ is damped by Grimme's formula. All the methods share these terms.", "rates": "Transition-state theory from the free reactants over each saddle, with Eckart's tunnelling. That is in series with their meeting, as hard spheres 5 Å across, and with the products' parting, by detailed balance with such a meeting (or for a single product, with its falling apart at kT/h). They're forward rates, in the limit of high pressure, with any complex in a steady state. An error of 10 kJ/mol changes one eightfold at 300 °C. The shared entropies' error can be tenfold too, and isn't in the spread."}, "known_errors": ["Against measurements on small molecules, ωB97M-V missed three of our five marks. Its reaction enthalpies are off by 7 kJ/mol on average (8%) in 27 cases with no transition metal, which passed, and by 20 (24%) in 14 with one, which missed. Its 16 rates of abstraction are off threefold on average, which passed. Its 12 other rates are off twentyfold, and their changes between like cases by 106%, which missed. The worst are its only two of transition metals: Ti(NMe2)4 with NH3 is ten million times too slow, for no known reason, and Fe(CO)4 with H2, which changes spin, 20,000 times too fast. Its 20 activation energies are off by 7 kJ/mol (42%), which missed. In that order CCSD(T), which lacks that Ti case, is off by 6%, 16%, elevenfold, eightfold and 21%. Four more cases have no calculated rate. Nearly all the rates are of silanes and germanes, and none is of Mo, W, Ru, Rh or Ir, nor of an exchange between centres, a silylation, an addition to an oxo or a transfer of O.", "In 47 random cases with a rate, most of them small, a separate search from other random starts gave one over ten times higher in 1 (2%), by 300,000 times, and over ten times lower in 2.", "DFT refines only the potential's lowest saddle for a stage, unless that fails. "], "molecules": {"Ir(hfac)(CO)2": {"spin": "singlet", "reacting_bonds": ["Ir–O 2.05 Å, order 0.44; summed over that group's 2 donor atoms, 0.88"], "charges_e": ["Ir +0.10"], "dipole_D": 0.32, "symmetry_number": 2}, "SiH2Cl2": {"spin": "singlet", "reacting_bonds": ["Si–Cl 2.04 Å, order 1.18"], "charges_e": ["Si +0.35"], "dipole_D": 1.23, "symmetry_number": 2}, "IrCl(CO)2": {"spin": "singlet", "reacting_bonds": ["Ir–Cl 2.23 Å, order 0.98"], "charges_e": ["Ir +0.11"], "dipole_D": 1.59, "symmetry_number": 2}, "SiH2ClOC(CF3)(CHC(CF3)(O))": {"spin": "singlet", "reacting_bonds": ["Si–O 1.68 Å, order 0.94; summed over that group's 2 donor atoms, 1.07"], "charges_e": ["Si +0.40"], "dipole_D": 1.23, "symmetry_number": 1}}, "reaction_enthalpy_at_298_K_kJ_mol": {"ωB97M-V": 113.4, "PW6B95-D3(BJ)": 111.3, "PBE0-D3(BJ)": 114.3, "r²SCAN-D4": 118.0, "range": "6.7 kJ/mol, 6% of their mean size", "signs": "agree"}, "of_which_zero_point_kJ_mol": -1.5, "reaction_entropy_at_298_K_J_mol_K": 34.9, "ωB97M-V_reaction_free_energy_at_1_bar_kJ_mol": {"100 °C": 100.7, "200 °C": 97.6, "300 °C": 94.6, "400 °C": 91.7}, "paths": [{"whole_spin": "singlet", "tries": 176, "path": "The lowest found. A lower one may exist.", "stages": [{"saddle_between": "the reactants' complex and the products' complex, by descents on the potential, whose saddle is like this one", "imaginary_mode_cm-1": "60i", "enthalpy_over_the_free_reactants_at_298_K_kJ_mol": {"ωB97M-V": 89.6, "PW6B95-D3(BJ)": 89.6, "PBE0-D3(BJ)": 95.0, "r²SCAN-D4": 97.1, "range": "7.5 kJ/mol, 8% of their mean size", "signs": "agree"}, "of_which_zero_point_kJ_mol": 2.3, "entropy_at_298_K_J_mol_K": -182.1, "parting": ["Ir–O 2.13 Å, order 0.30", "Si–Cl 2.37 Å, order 0.64"], "forming": ["Ir–Cl 2.37 Å, order 0.52", "Si–O 1.84 Å, order 0.69; summed over that group's 2 donor atoms, 0.71"], "charge_on_the_first_reactants_atoms_e": 0.09, "structure_Å": "Ir 0.00 0.00 0.00; C -0.74 -1.17 -1.23; O -1.19 -1.90 -1.98; C -0.95 1.39 -0.73; O -1.55 2.26 -1.16; O 1.12 -1.61 0.82; C 0.72 -2.64 1.41; C -0.34 -2.72 2.34; H -0.80 -3.69 2.55; C -0.77 -1.60 3.03; O -0.19 -0.47 3.10; C -2.05 -1.67 3.89; F -2.94 -0.78 3.45; F -1.76 -1.39 5.17; F -2.62 -2.89 3.85; C 1.48 -3.92 1.01; F 1.35 -4.12 -0.32; F 1.00 -5.01 1.63; F 2.77 -3.80 1.30; Cl 3.51 -0.11 2.43; Si 1.60 -0.12 3.26; H 1.55 0.90 4.31; H 1.73 -1.50 3.81; Cl 1.01 1.45 1.58"}], "lowest_complexes_found": [{"what": "the products' complex", "enthalpy_over_the_free_reactants_at_298_K_kJ_mol": {"ωB97M-V": 8.2, "PW6B95-D3(BJ)": 8.4, "PBE0-D3(BJ)": 11.8, "r²SCAN-D4": 18.4, "range": "10.2 kJ/mol, 87% of their mean size", "signs": "agree"}, "entropy_at_298_K_J_mol_K": -176.3, "parting": ["Ir–O 3.81 Å, order 0.00", "Si–Cl 2.71 Å, order 0.33"], "forming": ["Ir–Cl 2.36 Å, order 0.55", "Si–O 1.80 Å, order 0.77; summed over that group's 2 donor atoms, 1.44"], "other_bonds_between_the_two": ["Ir–Cl 2.40 Å, order 0.46"], "charge_on_the_first_reactants_atoms_e": 0.09}]}], "rates": {"°C": [100, 200, 300, 400], "log10_rate_constant_cm3_per_molecule_and_s": {"ωB97M-V": [-28.6, -25.9, -24.1, -22.8], "PW6B95-D3(BJ)": [-28.6, -25.9, -24.1, -22.8], "PBE0-D3(BJ)": [-29.3, -26.4, -24.5, -23.2], "r²SCAN-D4": [-29.6, -26.7, -24.7, -23.3], "range": [1.0, 0.8, 0.6, 0.5]}, "ωB97M-V_log10_chance_per_collision": [-19.0, -16.3, -14.5, -13.3], "ωB97M-V_limited_at_300_°C_by": "a saddle", "ωB97M-V_tunnelling_factor_at_the_highest_saddle": [1.0, 1.0, 1.0, 1.0]}, "run_times": ["search over shapes, conformers and spins, with the learned potential OrbMol-v2, 4 runs (5 to 19 atoms): 13 to 93 s each on 4 vCPUs (AMD EPYC, Intel Xeon).", "ωB97X-D3(BJ) relaxations and vibrations, and single points in four functionals, in PySCF (19 atoms): 2,594 s on 32 vCPUs (AMD EPYC).", "ωB97X-D3(BJ) relaxations and vibrations, and single points in four functionals, in PySCF (5 atoms): 66 s on 4 vCPUs (AMD EPYC).", "ωB97X-D3(BJ) relaxations and vibrations, and single points in four functionals, in PySCF, 2 runs (6 to 18 atoms): 1,696 to 2,347 s each on 16 vCPUs (AMD EPYC, Intel Xeon).", "search for a reaction's path, with the learned potential OrbMol-v2, 2 runs (24 atoms): 1,239 to 1,584 s each on 16 vCPUs (AMD EPYC).", "ωB97X-D3(BJ) saddle search and vibrations, and single points in four functionals, in PySCF (24 atoms): 4,556 s on 32 vCPUs (AMD EPYC).", "ωB97X-D3(BJ) relaxation of a complex, its vibrations, and single points in four functionals, in PySCF (24 atoms): 10,340 s on 32 vCPUs (AMD EPYC)."]}